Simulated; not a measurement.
{"material": "P4₂/mnm SnO₂(100) on Fm-3m SrTe(100)", "family": "junctions of semiconductors and insulators", "design": {"substrate": "SrTe", "film": "SnO2", "fit": 1}, "method": "One abrupt interface between two stoichiometric slabs in vacuum, at 0 K, with the film strained to the substrate. Indices are on the axes of each space group's standard setting. Each crystal was relaxed beforehand in r²SCAN+rVV10 in VASP. The learned potential PET-MAD ranked its faces and endings, and with D3 chose the arrangement, and but for magnetic metals and some other magnets set the film's thinning and inner displacements and each slab's far face, which DFT holds as they are. r²SCAN+rVV10 in our DFT code (PAW, 480 eV, dipole correction) relaxed up to 6 Å on each side of the interface, and the same atoms of each slab alone, for up to three pairs of endings. The values are those of the pair with the highest work of separation less the cost of its two cuts, which is the potential's less what the bare slabs gain in DFT. Band edges are those of the unstrained bulk crystals in HSE06, plus any spin–orbit shift from r²SCAN in VASP, lined up by the atoms' potentials in each slab's middle, and followed to the interface along any field there.", "check_against_measurements": {"summary": "The valence offsets were compared with published measurements on 103 pairs, whatever face was measured, and the conduction offsets on 40, many of them derived from measured gaps. They were 0.91 and 0.93 eV off (root mean square). Half of the valence offsets were within 0.38 eV, but 19 missed by over 1 eV, and the worst by 3.9 eV. Sorted afterwards, those with a face that is said to be made neutral by a partly filled plane, or with a warning of a field, did no better than predicting no change, and those with a gap of over 6 eV were about 1.2 eV off. The work and the dipole are unchecked. About a fifth of the library was added after this comparison: most of its magnets, ordered alloys and semimetals, every crystal of over 24 atoms, and those with Pr, Nd or a noble gas.", "properties": {"valence offset": {"bar": "missed, with a mean error in a change of 0.92 eV, against a bar of 0.35 and 1.76 for predicting no change", "least_change_taken_as_resolved": "0.95 eV"}, "conduction offset": {"bar": "missed, with a mean error in a change of 0.70 eV, against a bar of 0.35 and 1.42 for predicting no change", "least_change_taken_as_resolved": "0.95 eV"}}}, "known_limit": "Our DFT code often warns that a k-mesh, which is shifted off Γ, lacks the crystal's symmetry. For 107 bulk crystals with that warning, the HSE06 gaps were within 0.1 eV of VASP's. Its effect on the slabs is untested.", "warnings": ["Nothing tests how far the two crystals would react in time, or whether this interface could be grown. Other faces, endings or oxygen contents can give very different values."], "caution": "Some of these results are doubtful; see the notes after them.", "substrate": {"formula": "SrTe", "space_group": "Fm-3m", "lattice_lengths_A": [6.679, 6.679, 6.679], "face": "(100)", "cells_in_the_ending": 1, "outer_planes_before_relaxing": "SrTe, SrTe at 3.3 Å", "on_the_relaxed_bare_face": "each element's outermost atom lies at a depth of 0.0 Å for Te and 0.1 Å for Sr", "hse06_gap_eV": 2.2, "r2scan_rvv10_gap_without_spin_orbit_coupling_eV": 2.1, "spin_orbit_coupling_included": true, "bare_ionisation_energy_eV": 4.62, "bare_electron_affinity_eV": 2.42}, "film": {"formula": "SnO2", "space_group": "P4_2/mnm", "lattice_lengths_A": [4.752, 4.752, 3.205], "face": "(100)", "cells_in_the_ending": 1, "outer_planes_before_relaxing": "O, Sn at 0.9 Å, O at 1.8 Å, O at 2.4 Å", "on_the_relaxed_bare_face": "each element's outermost atom lies at a depth of 0.0 Å for O and 1.0 Å for Sn", "note": "The lattice lengths are the unstrained crystal's, and the bare levels the strained film's.", "hse06_gap_eV": 2.85, "r2scan_rvv10_gap_without_spin_orbit_coupling_eV": 1.75, "spin_orbit_coupling_included": true, "bare_ionisation_energy_eV": 9.32, "bare_electron_affinity_eV": 6.46}, "fit": "3 cells of SnO₂(100) on 2 of SrTe(100), with [010] along [011], in 44.6 Å² and 96 atoms; the film is strained by −0.6% and −1.8% in the plane and +1.4% along its normal", "values": {"valence_offset_eV": -2.71, "conduction_offset_eV": -2.05, "work_of_separation_J_per_m2": 1.04, "shortest_distance_across_A": 2.36, "interface_dipole_eV": 1.99, "alignment": "staggered (type II), with the lower conduction edge in SnO₂ and the higher valence edge in SrTe"}, "standard_errors": {"valence_offset_eV": 0.2, "conduction_offset_eV": 0.2, "interface_dipole_eV": 0.2}, "definitions": {"valence_offset_eV": "The film's valence edge less the substrate's.", "conduction_offset_eV": "The film's conduction edge less the substrate's.", "work_of_separation_J_per_m2": "The energy to part the interface into two relaxed slabs, with the film still strained.", "shortest_distance_across_A": "The shortest distance between an atom of the substrate and one of the film.", "interface_dipole_eV": "How far joining raises the film's levels against the substrate's, from where a common vacuum level puts them.", "standard_errors": "Rough allowances for tied endings, a field in a slab, charge in r²SCAN's bands or a semimetal's gap on the k-mesh. They aren't statistical, and leave out the method's own error."}, "search": ["the learned potential PET-MAD, with D3's dispersion, relaxed 32 placings, and has a work of separation of 1.03 J/m² for this one", "SrTe ends, before relaxing and in one cell of its face, in SrTe, SrTe at 3.3 Å", "SnO₂ ends, before relaxing and in one cell of its face, in O, Sn at 0.9 Å, O at 1.8 Å, O at 2.4 Å"], "other_endings": [], "bonding": "shortest distance across 2.36 Å (O–Sr, the film's atom first); contacts within 1.17 times their covalent radii and 0.7 Å of both atoms' shortest: O–Sr 6.7 per nm² at 2.36–2.51 Å, Sn–Te 4.5 per nm² at 3.17 Å", "structure": {"cell_A": [[4.723, 0.0, 0.0], [0.0, 9.446, 0.0], [0.0, 0.0, 51.2]], "symbols": "Sr Te Sr Te Sr Te Sr Te Sr Te Sr Te Sr Te Sr Te Sr Te Sr Te Sr Te Sr Te O Sn O O Sn O O Sn O O Sn O O Sn O O Sn O O Sn O O Sn O O Sn O O Sn O O Sn O O Sn O O Sn O O Sn O O Sn O O Sn O O Sn O O Sn O O Sn O O Sn O O Sn O O Sn O O Sn O O Sn O", "substrate_atoms": 24, "positions_from_the_learned_potential_A": [[2.37, 2.36, 6.85], [0.0, 0.0, 6.72], [0.01, 0.0, 10.06], [2.36, 2.37, 10.11], [2.36, 2.36, 13.41], [0.0, 0.0, 13.41], [0.0, 0.0, 16.75], [2.36, 2.36, 16.75], [2.36, 2.35, 20.15], [4.71, 9.45, 20.11], [4.71, 9.44, 23.61], [2.4, 2.45, 23.45], [2.37, 7.09, 6.85], [0.0, 4.73, 6.72], [0.01, 4.73, 10.06], [2.36, 7.09, 10.11], [2.36, 7.08, 13.41], [0.0, 4.72, 13.41], [0.0, 4.72, 16.75], [2.36, 7.08, 16.75], [2.36, 7.09, 20.15], [0.0, 4.72, 19.95], [0.0, 4.72, 23.21], [2.4, 6.99, 23.45], [2.88, 6.3, 44.48], [3.5, 7.87, 43.43], [4.61, 6.3, 42.58], [2.18, 7.87, 41.89], [1.19, 6.3, 41.01], [0.25, 7.87, 40.09], [2.62, 6.3, 39.52], [3.55, 7.87, 38.6], [4.45, 6.3, 37.64], [2.09, 7.88, 37.15], [1.18, 6.3, 36.19], [0.28, 7.87, 35.24], [2.64, 6.29, 34.73], [3.55, 7.87, 33.78], [4.45, 6.3, 32.82], [2.09, 7.88, 32.32], [1.18, 6.3, 31.37], [0.25, 7.86, 30.45], [2.59, 6.26, 29.83], [3.55, 7.84, 29.01], [4.57, 6.32, 28.03], [2.29, 7.85, 27.37], [1.17, 6.33, 26.44], [0.33, 8.02, 25.66], [2.88, 9.45, 44.48], [3.5, 1.57, 43.43], [4.61, 0.0, 42.58], [2.18, 1.57, 41.89], [1.19, 9.45, 41.01], [0.25, 1.57, 40.09], [2.62, 0.0, 39.52], [3.55, 1.57, 38.6], [4.45, 0.0, 37.64], [2.09, 1.58, 37.15], [1.18, 9.45, 36.19], [0.28, 1.57, 35.24], [2.64, 9.44, 34.73], [3.55, 1.57, 33.78], [4.45, 0.0, 32.82], [2.09, 1.58, 32.32], [1.18, 9.45, 31.37], [0.25, 1.58, 30.45], [2.55, 0.0, 29.82], [3.55, 1.61, 29.0], [4.52, 9.45, 28.22], [2.29, 1.6, 27.37], [1.16, 9.44, 26.81], [0.33, 1.42, 25.66], [2.88, 3.15, 44.48], [3.5, 4.72, 43.43], [4.61, 3.15, 42.58], [2.18, 4.72, 41.89], [1.19, 3.15, 41.01], [0.25, 4.72, 40.09], [2.62, 3.15, 39.52], [3.55, 4.72, 38.6], [4.45, 3.15, 37.64], [2.09, 4.73, 37.15], [1.18, 3.15, 36.19], [0.28, 4.72, 35.24], [2.64, 3.14, 34.73], [3.55, 4.72, 33.78], [4.45, 3.15, 32.82], [2.09, 4.73, 32.32], [1.18, 3.15, 31.37], [0.25, 4.72, 30.41], [2.59, 3.18, 29.82], [3.59, 4.72, 28.88], [4.57, 3.13, 28.03], [2.27, 4.72, 27.25], [1.17, 3.11, 26.43], [0.3, 4.72, 25.56]], "relaxed_positions_A": [[2.37, 2.36, 6.85], [0.0, 0.0, 6.72], [0.01, 0.0, 10.06], [2.36, 2.37, 10.11], [2.36, 2.36, 13.41], [0.0, 0.0, 13.41], [0.0, 0.0, 16.75], [2.36, 2.36, 16.75], [2.33, 2.35, 20.11], [4.69, 9.45, 20.17], [4.67, 9.45, 23.64], [2.38, 2.46, 23.51], [2.37, 7.09, 6.85], [0.0, 4.73, 6.72], [0.01, 4.73, 10.06], [2.36, 7.09, 10.11], [2.36, 7.08, 13.41], [0.0, 4.72, 13.41], [0.0, 4.72, 16.75], [2.36, 7.08, 16.75], [2.33, 7.1, 20.11], [-0.02, 4.72, 19.98], [-0.02, 4.72, 23.22], [2.38, 6.99, 23.51], [2.93, 6.3, 44.43], [3.54, 7.87, 43.38], [4.65, 6.3, 42.53], [2.22, 7.87, 41.84], [1.24, 6.3, 40.96], [0.29, 7.87, 40.04], [2.66, 6.3, 39.47], [3.59, 7.87, 38.55], [4.49, 6.3, 37.59], [2.13, 7.87, 37.1], [1.23, 6.3, 36.14], [0.32, 7.87, 35.19], [2.68, 6.29, 34.68], [3.59, 7.87, 33.73], [4.49, 6.3, 32.77], [2.13, 7.87, 32.27], [1.23, 6.3, 31.32], [0.28, 7.86, 30.43], [2.64, 6.26, 29.8], [3.59, 7.84, 28.95], [4.62, 6.32, 28.0], [2.31, 7.85, 27.35], [1.2, 6.33, 26.38], [0.3, 8.03, 25.67], [2.93, 9.44, 44.43], [3.54, 1.57, 43.38], [4.65, -0.0, 42.53], [2.22, 1.57, 41.84], [1.24, 9.44, 40.96], [0.29, 1.57, 40.04], [2.66, -0.0, 39.47], [3.59, 1.57, 38.55], [4.49, 0.0, 37.59], [2.13, 1.58, 37.1], [1.23, 9.44, 36.14], [0.32, 1.57, 35.19], [2.68, 9.44, 34.68], [3.59, 1.57, 33.73], [4.49, 0.0, 32.77], [2.13, 1.58, 32.27], [1.23, 9.44, 31.32], [0.28, 1.58, 30.43], [2.6, -0.0, 29.8], [3.59, 1.61, 28.95], [4.59, 9.45, 28.22], [2.31, 1.59, 27.35], [1.19, 9.45, 26.76], [0.3, 1.42, 25.67], [2.93, 3.15, 44.43], [3.54, 4.72, 43.38], [4.65, 3.15, 42.53], [2.22, 4.72, 41.84], [1.24, 3.15, 40.96], [0.29, 4.72, 40.04], [2.66, 3.15, 39.47], [3.59, 4.72, 38.55], [4.49, 3.15, 37.59], [2.13, 4.73, 37.1], [1.23, 3.15, 36.14], [0.32, 4.72, 35.19], [2.68, 3.14, 34.68], [3.59, 4.72, 33.73], [4.49, 3.15, 32.77], [2.13, 4.73, 32.27], [1.23, 3.15, 31.32], [0.29, 4.72, 30.38], [2.64, 3.18, 29.8], [3.63, 4.72, 28.82], [4.62, 3.13, 28.0], [2.28, 4.72, 27.23], [1.2, 3.11, 26.38], [0.28, 4.72, 25.56]], "largest_force_eV_per_A": 0.069}, "notes_on_the_results": {"warnings": ["In r²SCAN's narrower gaps the two crystals' bands overlap, so charge that passes between them may make the offsets too small."]}, "run_times": ["structure search with the learned potential PET-MAD and D3 (96 atoms): 192 s on 16 vCPUs (Intel Xeon).", "r²SCAN+rVV10 potentials and edges of a bulk crystal in our DFT code, 2 runs (2 to 6 atoms): 6 to 7 s each on 16 vCPUs (AMD EPYC, Intel Xeon).", "HSE06 band edges of a bulk crystal in our DFT code, 2 runs (2 to 6 atoms): 5 to 7 s each on 16 vCPUs (AMD EPYC).", "r²SCAN+rVV10 relaxation of a slab in our DFT code, 3 runs (24 to 96 atoms): 38 to 350 s each on 16 vCPUs (AMD EPYC, Intel Xeon).", "r²SCAN+rVV10 single point of a slab in our DFT code, 3 runs (24 to 96 atoms): 13 to 116 s each on 16 vCPUs (AMD EPYC)."]}